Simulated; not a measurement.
{"series": "added HX (0.9 per nm², or 1/4 for each (1×1) cell of the unreconstructed face), on a rearranged form of bare monoclinic HfO₂(001)", "what_changes": "the halogen X", "about": "These values are gathered from the members' own records, and the series may have further members that aren't given here. A pair of members is compared in the methods that have both. The methods disagree on it if two put it in opposite orders, each by more than any stated margin, and it's otherwise too close to tell if one is within that margin. Signs are counted likewise. A percentage is null where the mean size is within the margin. Agreement between methods doesn't show that they're right.", "quantities": [{"quantity": "the mean energy of HX(g) → HX(surface, split or whole), in eV", "methods_and_checks": ["r²SCAN+rVV10, on the lowest structures that a search on learned potentials and DFT's relaxations found. A mean or a change counts from the starting surface. RPBE, rev-vdW-DF2 and HSE06 are single points on the r²SCAN+rVV10 structures and lattice, and of those only rev-vdW-DF2 has dispersion. The cell keeps the untreated lattice, so a modified layer can be strained. Energies have no zero-point, thermal or spin–orbit terms, and none is a barrier. These values haven't been checked against measurements. The starting surface is a rearranged form, which a search with nothing added found below the surface as it was first made."], "members": [{"member": "F", "note": "The added atoms lie on the surface, and break none of its back bonds. Still whole: 0 of the 1 HF.", "r²SCAN+rVV10": -2.89, "RPBE": -2.23, "rev-vdW-DF2": -2.65, "HSE06": -2.62}, {"member": "Cl", "note": "The added atoms lie on the surface, and break none of its back bonds. Still whole: 0 of the 1 HCl.", "r²SCAN+rVV10": -2.93, "RPBE": -1.95, "rev-vdW-DF2": -2.63, "HSE06": -2.51}, {"member": "Br", "note": "The added atoms lie on the surface, and break none of its back bonds. Still whole: 0 of the 1 HBr.", "r²SCAN+rVV10": -2.96, "RPBE": -1.92, "rev-vdW-DF2": -2.63, "HSE06": -2.51}], "agreement": {"margin": 0.03, "all methods": {"on_each_member's_sign": {"agree": 3, "disagree": 0}, "on_each_pair's_order": {"agree": 0, "disagree": 2, "too_close_to_tell": 1}}, "RPBE against r²SCAN+rVV10": {"on_each_member's_sign": {"agree": 3, "disagree": 0}, "on_each_pair's_order": {"agree": 0, "disagree": 2, "too_close_to_tell": 1}, "mean_difference": 0.893, "mean_absolute_difference_as_percent_of_the_mean_size": 30.5, "mean_absolute_difference_in_changes_between_members_as_percent_of_their_mean_size": 542.9}, "rev-vdW-DF2 against r²SCAN+rVV10": {"on_each_member's_sign": {"agree": 3, "disagree": 0}, "on_each_pair's_order": {"agree": 0, "disagree": 0, "too_close_to_tell": 3}, "mean_difference": 0.29, "mean_absolute_difference_as_percent_of_the_mean_size": 9.9, "mean_absolute_difference_in_changes_between_members_as_percent_of_their_mean_size": 128.6}, "HSE06 against r²SCAN+rVV10": {"on_each_member's_sign": {"agree": 3, "disagree": 0}, "on_each_pair's_order": {"agree": 0, "disagree": 2, "too_close_to_tell": 1}, "mean_difference": 0.38, "mean_absolute_difference_as_percent_of_the_mean_size": 13.0, "mean_absolute_difference_in_changes_between_members_as_percent_of_their_mean_size": 257.1}}}, {"quantity": "the rise of the vacuum level over the slab's inside, in eV", "methods_and_checks": ["r²SCAN+rVV10, on the lowest structures that a search on learned potentials and DFT's relaxations found. A mean or a change counts from the starting surface. RPBE, rev-vdW-DF2 and HSE06 are single points on the r²SCAN+rVV10 structures and lattice, and of those only rev-vdW-DF2 has dispersion. The cell keeps the untreated lattice, so a modified layer can be strained. Energies have no zero-point, thermal or spin–orbit terms, and none is a barrier. These values haven't been checked against measurements. The starting surface is a rearranged form, which a search with nothing added found below the surface as it was first made."], "members": [{"member": "F", "r²SCAN+rVV10": 0.02, "RPBE": 0.03, "rev-vdW-DF2": 0.01, "HSE06": 0.03}, {"member": "Cl", "r²SCAN+rVV10": -0.29, "RPBE": -0.27, "rev-vdW-DF2": -0.29, "HSE06": -0.3}, {"member": "Br", "r²SCAN+rVV10": -0.28, "RPBE": -0.26, "rev-vdW-DF2": -0.29, "HSE06": -0.28}], "agreement": {"margin": 0.03, "all methods": {"on_each_member's_sign": {"agree": 2, "disagree": 0, "too_close_to_tell": 1}, "on_each_pair's_order": {"agree": 2, "disagree": 0, "too_close_to_tell": 1}}, "RPBE against r²SCAN+rVV10": {"on_each_member's_sign": {"agree": 2, "disagree": 0, "too_close_to_tell": 1}, "on_each_pair's_order": {"agree": 2, "disagree": 0, "too_close_to_tell": 1}, "mean_difference": 0.0167, "mean_absolute_difference_as_percent_of_the_mean_size": 8.5, "mean_absolute_difference_in_changes_between_members_as_percent_of_their_mean_size": 3.2}, "rev-vdW-DF2 against r²SCAN+rVV10": {"on_each_member's_sign": {"agree": 2, "disagree": 0, "too_close_to_tell": 1}, "on_each_pair's_order": {"agree": 2, "disagree": 0, "too_close_to_tell": 1}, "mean_difference": -0.00667, "mean_absolute_difference_as_percent_of_the_mean_size": 3.4, "mean_absolute_difference_in_changes_between_members_as_percent_of_their_mean_size": 3.2}, "HSE06 against r²SCAN+rVV10": {"on_each_member's_sign": {"agree": 2, "disagree": 0, "too_close_to_tell": 1}, "on_each_pair's_order": {"agree": 2, "disagree": 0, "too_close_to_tell": 1}, "mean_difference": 0.0, "mean_absolute_difference_as_percent_of_the_mean_size": 3.4, "mean_absolute_difference_in_changes_between_members_as_percent_of_their_mean_size": 6.5}}}]}